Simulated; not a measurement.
{"formula": "GeAs2O7", "space_group": "P-1", "property": "infrared spectrum", "method": {"name": "r²SCAN, from the harmonic vibrations at Γ and the Born charges", "program": "dft", "known_error": "In our tests of r²SCAN on 200 measured infrared and Raman lines of 41 crystals, half of the frequencies were within 1.6% and nine in ten within 7%, soft ones worst, but no intensity was compared with a measurement."}, "notes": ["By symmetry, the optical modes are 27Ag, seen in Raman spectra alone; and 30Au, seen in infrared spectra alone.", "Only a few kinds of bond are examined in naming a mode's motion, so it may also stretch others.", "The lines are at their harmonic, transverse frequencies. Stability away from Γ wasn't calculated. Intensities are areas, averaged over directions and for a mole of the formula as it's written. A relative one has the largest as 100, and is null where symmetry forbids the line. Only the main shares of the kinetic energy are given.", "The remaining notes are on the crystal's structure and ground state.", "The gap in r²SCAN is typically 20 to 30% too narrow, by our tests."], "caution": "Some of these results are doubtful; see the notes after them.", "values": {"infrared_active_lines": 30, "strongest_line_cm-1": 851, "its_intensity_km_per_mol": 1053, "total_intensity_km_per_mol": 6545, "highest_polar_longitudinal_frequency_cm-1": 983, "lines": [{"frequency_cm-1": 78, "symmetry": "Ag", "relative_intensity": null, "raman_active": true, "kinetic_energy": "O 73%, As 27%"}, {"frequency_cm-1": 94, "symmetry": "Ag", "relative_intensity": null, "raman_active": true, "kinetic_energy": "O 71%, As 29%"}, {"frequency_cm-1": 98, "symmetry": "Ag", "relative_intensity": null, "raman_active": true, "kinetic_energy": "O 60%, As 40%"}, {"frequency_cm-1": 117, "symmetry": "Au", "relative_intensity": 0, "raman_active": false, "kinetic_energy": "O 36%, Ge 36%, As 28%"}, {"frequency_cm-1": 141, "symmetry": "Au", "relative_intensity": 0, "raman_active": false, "kinetic_energy": "As 43%, O 31%, Ge 26%"}, {"frequency_cm-1": 164, "symmetry": "Ag", "relative_intensity": null, "raman_active": true, "kinetic_energy": "As 51%, O 49%"}, {"frequency_cm-1": 184, "symmetry": "Au", "relative_intensity": 0, "raman_active": false, "kinetic_energy": "O 47%, As 28%, Ge 25%"}, {"frequency_cm-1": 189, "symmetry": "Ag", "relative_intensity": null, "raman_active": true, "kinetic_energy": "As 51%, O 49%"}, {"frequency_cm-1": 193, "symmetry": "Au", "relative_intensity": 4, "raman_active": false, "kinetic_energy": "O 44%, Ge 35%, As 22%"}, {"frequency_cm-1": 208, "symmetry": "Au", "relative_intensity": 3, "raman_active": false, "kinetic_energy": "O 63%, Ge 25%"}, {"frequency_cm-1": 212, "symmetry": "Ag", "relative_intensity": null, "raman_active": true, "kinetic_energy": "O 56%, As 44%"}, {"frequency_cm-1": 231, "symmetry": "Au", "relative_intensity": 6, "raman_active": false, "kinetic_energy": "O 62%, Ge 30%"}, {"frequency_cm-1": 234, "symmetry": "Ag", "relative_intensity": null, "raman_active": true, "kinetic_energy": "As 53%, O 47%"}, {"frequency_cm-1": 236, "symmetry": "Au", "relative_intensity": 7, "raman_active": false, "kinetic_energy": "O 52%, Ge 32%, As 16%"}, {"frequency_cm-1": 239, "symmetry": "Au", "relative_intensity": 15, "raman_active": false, "kinetic_energy": "O 79%"}, {"frequency_cm-1": 256, "symmetry": "Ag", "relative_intensity": null, "raman_active": true, "kinetic_energy": "O 78%, As 22%"}, {"frequency_cm-1": 258, "symmetry": "Au", "relative_intensity": 14, "raman_active": false, "kinetic_energy": "O 68%, Ge 30%"}, {"frequency_cm-1": 262, "symmetry": "Ag", "relative_intensity": null, "raman_active": true, "kinetic_energy": "O 71%, As 29%"}, {"frequency_cm-1": 269, "symmetry": "Au", "relative_intensity": 22, "raman_active": false, "kinetic_energy": "O 47%, Ge 47%"}, {"frequency_cm-1": 286, "symmetry": "Au", "relative_intensity": 23, "raman_active": false, "kinetic_energy": "O 60%, Ge 28%"}, {"frequency_cm-1": 307, "symmetry": "Au", "relative_intensity": 1, "raman_active": false, "kinetic_energy": "O 56%, Ge 25%, As 19%"}, {"frequency_cm-1": 313, "symmetry": "Ag", "relative_intensity": null, "raman_active": true, "kinetic_energy": "O 71%, As 29%"}, {"frequency_cm-1": 324, "symmetry": "Ag", "relative_intensity": null, "raman_active": true, "kinetic_energy": "O 63%, As 37%"}, {"frequency_cm-1": 330, "symmetry": "Au", "relative_intensity": 30, "raman_active": false, "kinetic_energy": "O 70%, As 19%"}, {"frequency_cm-1": 338, "symmetry": "Au", "relative_intensity": 8, "raman_active": false, "kinetic_energy": "O 57%, As 23%, Ge 21%"}, {"frequency_cm-1": 342, "symmetry": "Au", "relative_intensity": 16, "raman_active": false, "kinetic_energy": "O 72%, As 18%"}, {"frequency_cm-1": 354, "symmetry": "Ag", "relative_intensity": null, "raman_active": true, "kinetic_energy": "O 83%, As 17%"}, {"frequency_cm-1": 374, "symmetry": "Au", "relative_intensity": 3, "raman_active": false, "kinetic_energy": "O 35%, Ge 33%, As 32%"}, {"frequency_cm-1": 375, "symmetry": "Ag", "relative_intensity": null, "raman_active": true, "kinetic_energy": "O 93%"}, {"frequency_cm-1": 393, "symmetry": "Ag", "relative_intensity": null, "raman_active": true, "kinetic_energy": "O 98%"}, {"frequency_cm-1": 426, "symmetry": "Ag", "relative_intensity": null, "raman_active": true, "kinetic_energy": "O 82%, As 18%"}, {"frequency_cm-1": 438, "symmetry": "Au", "relative_intensity": 19, "raman_active": false, "kinetic_energy": "O 75%, Ge 19%"}, {"frequency_cm-1": 447, "symmetry": "Ag", "relative_intensity": null, "raman_active": true, "kinetic_energy": "O 95%"}, {"frequency_cm-1": 450, "symmetry": "Au", "relative_intensity": 13, "raman_active": false, "kinetic_energy": "O 64%, Ge 24%"}, {"frequency_cm-1": 460, "symmetry": "Ag", "relative_intensity": null, "raman_active": true, "kinetic_energy": "O 82%, As 18%"}, {"frequency_cm-1": 476, "symmetry": "Au", "relative_intensity": 3, "raman_active": false, "kinetic_energy": "O 71%, Ge 22%"}, {"frequency_cm-1": 487, "symmetry": "Au", "relative_intensity": 18, "raman_active": false, "kinetic_energy": "O 72%"}, {"frequency_cm-1": 489, "symmetry": "Ag", "relative_intensity": null, "raman_active": true, "kinetic_energy": "O 89%"}, {"frequency_cm-1": 525, "symmetry": "Ag", "relative_intensity": null, "raman_active": true, "kinetic_energy": "O 95%"}, {"frequency_cm-1": 531, "symmetry": "Au", "relative_intensity": 19, "raman_active": false, "kinetic_energy": "O 72%"}, {"frequency_cm-1": 541, "symmetry": "Au", "relative_intensity": 20, "raman_active": false, "kinetic_energy": "O 78%"}, {"frequency_cm-1": 590, "symmetry": "Au", "relative_intensity": 21, "raman_active": false, "kinetic_energy": "O 70%, As 26%"}, {"frequency_cm-1": 619, "symmetry": "Ag", "relative_intensity": null, "raman_active": true, "kinetic_energy": "O 77%, As 23%"}, {"frequency_cm-1": 773, "symmetry": "Ag", "relative_intensity": null, "raman_active": true, "kinetic_energy": "O 90%", "motion": "stretches As–O"}, {"frequency_cm-1": 792, "symmetry": "Au", "relative_intensity": 80, "raman_active": false, "kinetic_energy": "O 90%", "motion": "stretches As–O"}, {"frequency_cm-1": 821, "symmetry": "Ag", "relative_intensity": null, "raman_active": true, "kinetic_energy": "O 83%, As 17%", "motion": "stretches As–O"}, {"frequency_cm-1": 830, "symmetry": "Ag", "relative_intensity": null, "raman_active": true, "kinetic_energy": "O 84%, As 16%", "motion": "stretches As–O"}, {"frequency_cm-1": 839, "symmetry": "Ag", "relative_intensity": null, "raman_active": true, "kinetic_energy": "O 83%, As 17%", "motion": "stretches As–O"}, {"frequency_cm-1": 851, "symmetry": "Au", "relative_intensity": 100, "raman_active": false, "kinetic_energy": "O 83%, As 17%", "motion": "stretches As–O"}, {"frequency_cm-1": 869, "symmetry": "Au", "relative_intensity": 94, "raman_active": false, "kinetic_energy": "O 86%", "motion": "stretches As–O"}, {"frequency_cm-1": 876, "symmetry": "Au", "relative_intensity": 25, "raman_active": false, "kinetic_energy": "O 84%, As 15%", "motion": "stretches As–O"}, {"frequency_cm-1": 894, "symmetry": "Au", "relative_intensity": 33, "raman_active": false, "kinetic_energy": "O 86%", "motion": "stretches As–O"}, {"frequency_cm-1": 900, "symmetry": "Ag", "relative_intensity": null, "raman_active": true, "kinetic_energy": "O 97%", "motion": "stretches As–O"}, {"frequency_cm-1": 911, "symmetry": "Au", "relative_intensity": 17, "raman_active": false, "kinetic_energy": "O 94%", "motion": "stretches As–O"}, {"frequency_cm-1": 930, "symmetry": "Au", "relative_intensity": 6, "raman_active": false, "kinetic_energy": "O 94%", "motion": "stretches As–O"}, {"frequency_cm-1": 948, "symmetry": "Ag", "relative_intensity": null, "raman_active": true, "kinetic_energy": "O 96%", "motion": "stretches As–O"}, {"frequency_cm-1": 986, "symmetry": "Ag", "relative_intensity": null, "raman_active": true, "kinetic_energy": "O 85%", "motion": "stretches As–O"}]}, "structure": {"cell": {"a": 4.831, "b": 7.012, "c": 7.926, "alpha": 90.84, "beta": 92.68, "gamma": 104.26}, "sites": [["Ge", "1a", 0, 0, 0], ["Ge", "1h", 0.5, 0.5, 0.5], ["As", "2i", 0.0267, 0.6346, 0.2589], ["As", "2i", 0.3987, 0.7642, 0.8084], ["O", "2i", 0.1426, 0.8384, 0.1498], ["O", "2i", 0.1501, 0.3387, 0.5699], ["O", "2i", 0.1949, 0.5398, 0.8786], ["O", "2i", 0.2091, 0.9326, 0.822], ["O", "2i", 0.311, 0.2088, 0.0619], ["O", "2i", 0.3205, 0.5535, 0.2997], ["O", "2i", 0.4425, 0.7309, 0.6022]], "relaxed_in": "r²SCAN", "starting_structure": "a guess, made by putting other elements into another crystal's structure, and relaxing or resizing it with learned potentials"}, "ground_state": {"method": "r²SCAN", "program": "dft", "energy_above_hull_meV_per_atom": 0, "magnetic_order": "none"}, "notes_on_the_results": {"notes": ["The second strongest line, at 869 cm⁻¹, is 94% as strong as the strongest, so a small error could make them change places.", "The Born charges, as means over directions and each element's atoms, are 4.45 for Ge, 3.70 for As and −1.69 for O. A line's dipole needn't follow from the mean Born charges, since their principal values run from 3.17 to 5.11 for Ge, from 2.73 to 4.43 for As and from −3.13 to −0.91 for O."]}, "run_times": {"this_property": ["r²SCAN DFPT Γ-point phonons, permittivity and Born charges with their ground state (20 atoms, 40 k-points, further k-points of its own for the field's response): 56 s on 16 vCPUs (AMD EPYC)."]}}